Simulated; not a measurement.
{"property": "nucleation of a metal on a surface: a small cluster, flat against heaped", "metal": "Sb", "atoms": 3, "substrate": "Ir(111)", "series": ["Sb clusters on Ir(111), by the number of atoms", "Clusters of 3 atoms on Ir(111), by the metal", "Clusters of 3 Sb atoms, by the substrate"], "slab": "The slab was cut from the bulk crystal, and its lowest 32 atoms are held. Its cell has 64 atoms.", "method": "Plane-wave PAW DFT, with a dipole correction, a 3×3 k-mesh and 0.15 eV of Gaussian smearing, from which the energies are extrapolated to none. r²SCAN+rVV10 (cutoff 570 eV) chose the structures. RPBE (420 eV) and PBEsol (420 eV) relaxed those again wherever they give a value, with no wider search. Each of these has its own lattice constant. In the DFT code each final energy had a search for lower electronic states with collinear spins, which doesn't try every magnetic order. There is no spin–orbit, zero-point or thermal term, and no vibrations were calculated. The free atom is in each method's lowest state, which needn't be the real atom's.", "search": "The learned potentials PET-MAD-S v1.6.0 and PET-OMat-S v1.0.0 (with D3) relaxed 200 random, grown and altered starts, and any that split or came within 4.3 Å of its periodic image was dropped. r²SCAN+rVV10 at 450 eV on a 2×2 k-mesh shifted off Γ began to relax 10 of their low structures, and went on with 5, of which 2 had the full settings. A potential also chose some of the relaxations' steps, but every structure here ends on DFT's own forces (at most 0.06 eV/Å, or 0.08 in the other relaxed methods).", "definitions": "A cluster is heaped if an atom sits on top of others, or stands over 1.2 Å above one and clearly further from the slab, so an upright one counts. Any other is called flat, and can be tilted, puckered or even three-dimensional. Either may be a saddle. One under which a bond of the slab has parted counts apart, as reacted. Reactions, alloying and defects weren't searched for. But for their difference, the energies are of the lower of flat and heaped, and a positive binding is a gain.", "known_errors": "This method missed our own marks against measurements. In r²SCAN+rVV10, dimers' binding on metals had a median error of 47% (0.09 eV; always guessing the measured median gives 34%), too strong in 6 of 14, with the right sign in 10 of 11 changes over 0.1 eV. Lone atoms' binding, nearly all on metals, had a median error of 26% (0.53 eV; always guessing the measured median gives 15%), too strong in 21 of 26, with the right sign in 48 of 62 changes over 0.1 eV. Whether the flat cluster of six is the lower gave the observed wetting in 50 of 59 pairs, and wrongly said 'wets' in 9 and 'does not wet' in 0, while guessing that metals alone are wetted gets 50. No nitride, silica or passivated face was among these. A search of twice the effort from another seed, on 25 random pairs of this sort, ended over 0.1 eV lower for 8 of 129 structures and as much higher for 1 (by at most 1.2 eV, or 11% of that one's binding against free atoms). It found 6 forms that the first hadn't, and missed 3. With a denser mesh (and a metal one layer thicker) or a wider sheet, the binding per atom of 12 clusters of four against free atoms moved by at most 0.09 eV (2%). Heaped less flat moved by at most 0.11 eV (10% of its mean size), but for one case whose new search missed the lowest heap, by 2.0 eV.", "energies_eV": {"heaped less flat, for the whole cluster (positive if flat is lower)": {"r²SCAN+rVV10": 3.42, "RPBE": 2.91, "PBEsol": 3.23}, "binding per atom, against lone adatoms": {"r²SCAN+rVV10": -0.09, "RPBE": -0.09, "PBEsol": -0.08}, "binding of the last atom, against a lone adatom": {"r²SCAN+rVV10": -0.17, "RPBE": -0.19, "PBEsol": -0.16}, "binding per atom, against free atoms": {"r²SCAN+rVV10": 4.73, "RPBE": 3.89, "PBEsol": 4.89}}, "agreement_on_the_sign": {"heaped less flat, for the whole cluster (positive if flat is lower)": "all 3 methods agree", "binding per atom, against lone adatoms": "all 3 methods agree"}, "structures_in_r²SCAN+rVV10": {"surface_cell_ang": [[10.84, 0.0], [5.42, 9.39]], "flat": {"shape": "planar", "raised_atoms": 0, "distances_between_neighbours_ang": [3.48, 3.48], "each_atom's_nearest_in_the_slab_ang": ["Ir 2.58, Ir 2.65, Ir 2.65", "Ir 2.58, Ir 2.59, Ir 2.71", "Ir 2.58, Ir 2.59, Ir 2.71"], "heights_over_the_clean_slab's_highest_atom_but_H_ang": [2.19, 2.14, 2.14], "largest_move_of_a_slab_atom_but_H_ang": 0.13, "bader_charge_e": 1.62, "atoms'_Hirshfeld_moments_muB": [0.0, 0.0, 0.0], "moment_of_the_cell_muB": 0.0, "work_function_eV": 4.7, "binding_within_the_cluster_lifted_off_and_frozen_eV": 1.86, "binding_of_that_frozen_cluster_to_the_slab_eV": 12.33, "distance_to_its_periodic_image_ang": 5.0, "atoms_from_its_middle_ang": ["Sb 0.00 1.25 0.03", "Sb 2.93 -0.63 -0.02", "Sb -2.93 -0.63 -0.02"], "nearest_slab_atoms_ang": ["Ir 0.00 2.70 -2.11", "Ir -2.71 -2.12 -2.11", "Ir 2.71 -2.12 -2.11", "Ir -4.10 0.34 -2.11", "Ir 4.10 0.34 -2.11", "Ir -1.36 0.29 -2.03", "Ir 1.36 0.29 -2.03"]}, "heaped": {"shape": "planar", "raised_atoms": 1, "distances_between_neighbours_ang": [2.76, 2.77, 3.56], "each_atom's_nearest_in_the_slab_ang": ["Ir 2.61, Ir 2.61, Ir 2.71", "Ir 2.60, Ir 2.60, Ir 2.70", "Ir 4.15"], "heights_over_the_clean_slab's_highest_atom_but_H_ang": [2.16, 2.14, 4.27], "largest_move_of_a_slab_atom_but_H_ang": 0.12, "bader_charge_e": 0.92, "atoms'_Hirshfeld_moments_muB": [0.0, 0.0, 0.0], "moment_of_the_cell_muB": 0.0, "work_function_eV": 4.78, "binding_within_the_cluster_lifted_off_and_frozen_eV": 4.37, "binding_of_that_frozen_cluster_to_the_slab_eV": 6.4, "distance_to_its_periodic_image_ang": 8.0, "atoms_from_its_middle_ang": ["Sb 1.54 0.89 -0.70", "Sb -1.54 -0.88 -0.71", "Sb -0.01 -0.01 1.41"], "nearest_slab_atoms_ang": ["Ir -1.35 -2.42 -2.81", "Ir -2.77 0.04 -2.81", "Ir 2.76 -0.05 -2.81", "Ir 1.34 2.41 -2.81", "Ir 0.01 0.01 -2.74"]}}, "lone_adatom": {"binding_against_the_free_atom_eV": {"r²SCAN+rVV10": 4.82, "RPBE": 3.98, "PBEsol": 4.97}, "in_r²SCAN+rVV10": {"each_atom's_nearest_in_the_slab_ang": ["Ir 2.61, Ir 2.61, Ir 2.61"], "heights_over_the_clean_slab's_highest_atom_but_H_ang": [2.12], "largest_move_of_a_slab_atom_but_H_ang": 0.08, "bader_charge_e": 0.59, "atoms'_Hirshfeld_moments_muB": [0.0], "moment_of_the_cell_muB": 0.0, "work_function_eV": 5.2}}, "free_atom's_unpaired_electrons": {"r²SCAN+rVV10": 3.0, "RPBE": 3.0, "PBEsol": 3.0}, "clean_slab_in_r²SCAN+rVV10": {"work_function_eV": 5.57}, "other_runs": "Those of the lone adatom, the clean slab and the other references are in this pair's record of two atoms, and each smaller cluster's in its own.", "run_times": ["search for a cluster's structures on the learned potential PET-MAD-S v1.6.0 (67 atoms): 321 s on 8 vCPUs (AMD EPYC).", "search for a cluster's structures on the learned potential PET-OMat-S v1.0.0 (67 atoms): 205 s on 8 vCPUs (AMD EPYC).", "r²SCAN+rVV10 points of a first look at a cluster (first steps chosen on PET-MAD-S v1.6.0, corrected to them), in the DFT code, 6 runs (67 atoms): 17 to 18 s each on one H100.", "r²SCAN+rVV10 points of a first look at a cluster (first steps chosen on PET-OMat-S v1.0.0, corrected to them), in the DFT code, 4 runs (67 atoms): 16 to 19 s each on one H100.", "r²SCAN+rVV10 points that relax a cluster, with the search for lower states (first steps chosen on PET-MAD-S v1.6.0, corrected to them), in the DFT code (67 atoms): 47 s on one H100.", "r²SCAN+rVV10 points that relax a cluster, with the search for lower states (first steps chosen on PET-OMat-S v1.0.0, corrected to them), in the DFT code (67 atoms): 47 s on one H100.", "RPBE points that relax a cluster, with the search for lower states (first steps chosen on PET-MAD-S v1.6.0, corrected to them), in the DFT code (67 atoms): 26 s on one H100.", "PBEsol points that relax a cluster, with the search for lower states (first steps chosen on PET-MAD-S v1.6.0, corrected to them), in the DFT code (67 atoms): 27 s on one H100.", "r²SCAN+rVV10 single points of a cluster lifted off its slab, with the search for lower states, in the DFT code, 2 runs (3 atoms): 11 s each on one H100.", "RPBE points that relax a cluster, with the search for lower states (first steps chosen on PET-OMat-S v1.0.0, corrected to them), in the DFT code (67 atoms): 27 s on one H100.", "PBEsol points that relax a cluster, with the search for lower states (first steps chosen on PET-OMat-S v1.0.0, corrected to them), in the DFT code (67 atoms): 24 s on one H100."]}